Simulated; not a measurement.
{"formula": "CaGaF5", "space_group": "P2_12_12_1", "property": "Bader charges", "method": {"name": "r²SCAN, with Bader's analysis of the density", "program": "our DFT code", "known_error": "In our tests on over 100 crystals, our DFT code's and VASP's mean charges of an element differed by 0.01 e in the median, and by about 0.3 e at most, in perchlorates, where our DFT code's match a calculation with all the electrons."}, "notes": ["A Bader charge is not an oxidation state: in a salt it's usually smaller, and in an alloy it also counts how the atoms share the space.", "Our own script averages the atoms' charges, and gives any maximum of the density on a bond between two like atoms of a non-metal or metalloid to those atoms.", "The remaining notes are on the crystal's structure and ground state.", "The gap of a halide in r²SCAN is typically 25 to 35% too narrow, by our tests."], "caution": "The crystal's structure or ground state is in some doubt; see the notes after the results.", "values": {"mean_charges_e": {"Ca": 1.72, "Ga": 2.2, "F": -0.78}, "mean_basin_volumes_Å3": {"Ca": 12.0, "Ga": 6.5, "F": 14.0}}, "structure": {"cell": {"a": 4.821, "b": 5.352, "c": 13.74}, "sites": [["Ca", "4a", 0.2532, 0.1426, 0.1665], ["Ga", "4a", 0.1883, 0.1705, 0.407], ["F", "4a", 0.0119, 0.3893, 0.069], ["F", "4a", 0.0297, 0.755, 0.2056], ["F", "4a", 0.0628, 1.0008, 0.8226], ["F", "4a", 0.1026, 0.8725, 0.0244], ["F", "4a", 0.1378, 0.5307, 0.8827]], "relaxed_in": "r²SCAN", "starting_structure": "a guess, made by putting other elements into another crystal's structure, and relaxing or resizing it with learned potentials"}, "ground_state": {"method": "r²SCAN", "program": "our DFT code", "energy_above_hull_meV_per_atom": 20, "magnetic_order": "none"}, "notes_on_the_results": {"notes": ["The remaining notes are on the crystal's structure and ground state.", "The crystal lies 20 meV per atom above another structure of this formula, one built by analogy in space group C2/c."]}, "run_times": {"this_property": ["Our DFT code, r²SCAN single point with Bader charges (28 atoms, 100 k-points): 11 s on 16 vCPUs (AMD EPYC)."]}}